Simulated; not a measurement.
{"film": "amorphous In–Ga–Zn oxide (In:Ga:Zn = 2:3:1)", "defect": "one H in an oxygen vacancy", "series": "Single H atoms in oxygen vacancies in amorphous In–Ga–Zn oxide (In:Ga:Zn = 2:3:1), from site to site", "method": "Plane-wave PAW DFT in our DFT code, at the one k-point (¼, ¼, ¼) and at the film's own fixed lattice. r²SCAN found the structures, with the middle of a smooth cutoff at 330 eV in the searches and then at 540 eV. HSE06, DD-PBE0 and HISS are single points at those structures, at 510 eV. DD-PBE0 has 1/ε∞ = 0.282 of exact exchange, by the film's calculated ε∞, and HISS is a double range-separated hybrid. An even number of electrons was relaxed without spin, and then tested for a lower magnetic state in r²SCAN, but in the hybrids only at saddles with a narrow gap. \"HSE06, relaxed\" is no single point, but has each structure converged again in HSE06. At each charge DFT relaxed starting structures about the site, and for a full shell that stayed there a learned potential proposed more. The lowest form at the site was taken, which needn't be the lowest in the cell. Where hops were searched, it then settled, step by step, into any lower minimum that it reaches with its electrons kept, either over less than 0.2 eV or, if that minimum is no hop away, by a way no higher than its lowest hop. Values are for the settled form unless they say otherwise. Only forms with the H on metal were searched, and a hydroxyl beside trapped electrons may lie lower. Further electrons count as the defect's if a metal within 4.2 Å of the H has a good share of them, so their trap may be a new bond beside it. Some starts at −1 moved metals or an O by 1 to 3 Å to make room for one, and how fast such a form arises is unknown. The learned potential followed up only the first round of those starts, and only where that gave a new or lower form. A hop moves an O or H by over 1.5 Å to another site, or changes what an H is bonded to. It keeps any trapped electrons at every minimum and saddle on its way, and in r²SCAN has a barrier back of at least 0.15 eV. Its barrier is r²SCAN's highest saddle over the start, with no zero-point energy or correction for images. Where it has several, those within 0.1 eV of that one were tested too, and some lower ones, as where its prefactor is large. Its rate adds the waiting time over any of them that lengthens the wait by a quarter or more in some method. An untested one may still be the slowest. A rate is along that one way, and counts no time in any minimum but the start. A hop's end may fall further. A single hop may be undone, so these aren't the activation energies of diffusion. Climbing-image nudged elastic bands (NEBs) ran towards the likeliest neighbouring minima. A saddle was sought at each hump, and any that converged was relaxed down both sides, until saddles, or NEBs with no hump, joined the two ends, or a few rounds had run. The lowest hops found are given, with each sort of end in turn. Rates are from harmonic transition-state theory with quantum modes and no thermal expansion, times Skodje and Truhlar's tunnelling factor for a parabolic barrier. A prefactor is one saddle's rate divided by exp(−barrier/kT), so it includes the zero-point energy, which the barrier leaves out. Every method's rate has r²SCAN's prefactor, in which any other mode within 15 cm⁻¹ of zero counts as 15. The modes are the whole cell's, at the lower cutoff. Structures and charges are r²SCAN's. In, Ga and Zn count as bonded to O within 2.65, 2.35 and 2.5 Å, and to H within 2.45, 2.2 and 2.25. A bond to O is broken or made if it passes that by 0.15 Å on both sides. Coordinates are in Å from the O, the vacant site, the H or the middle of two H.", "film's_making": "The film is modelled by 8 cubic, periodic and stoichiometric cells of 174 atoms, with no surface and no hydrogen of their own. A learned potential cooled each from a melt, at 10 K/ps from 1,900 to 700 K, at no pressure. r²SCAN relaxed the cells to zero pressure, though a cube keeps a shear stress of about 1 GPa, and aged them: it put a vacancy (neutral, and +2) or a proton at each O, or a hydride beside each metal atom, relaxed, undid that and relaxed again, and kept any form that was over 0.04 eV lower with no O–O or metal–metal bond. A wider search can still find lower ones. A sputtered or ALD film isn't made so, and its structure may differ.", "known_errors": "At 34 sites r²SCAN's search was repeated with twice the effort and another seed. Of their 50 lowest barriers, 37 stayed within 0.05 eV. The rest moved by a median of 24%, and three several-fold, mostly as the defect began in another form. At the full cutoff and with opposite finite differences, 12 hops' r²SCAN prefactors moved by 0.08 of a decade (root mean square; 20%), but the harmonic approximation itself wasn't tested. Converged again in cells eight times as large, in r²SCAN at the lower cutoff, 61 barriers moved by 0.10 eV (root mean square; 12% of their mean), and most where the defect rearranges the film widely. Nine more had saddles whose filled level lay over r²SCAN's conduction edge or within 0.3 eV of it, and at least four of those ionised. Even with their electrons kept at the defect, the nine fell by 25% on average (17% in HSE06 at those structures), and two by over 75%. At the same structures, 31 r²SCAN barriers differed in VASP by 0.05 eV (root mean square; 6%). Against the RPA at the same structures, 36 barriers of defects with H were on average 12% lower in r²SCAN, and 7 to 8% in HSE06 and DD-PBE0, while HISS's scattered by 12%. For 24 of bare vacancies, the root mean square difference was 5% in HSE06 and DD-PBE0, 10% in r²SCAN and 14% in HISS.", "lab_check": "We found no measured barrier or rate that is known to be this defect's, so these values are unchecked. Models of films' anneals and transistors' drift that were built on like calculations have missed their tests against measurements.", "cell": {"atoms": "In24 Ga36 Zn12 O102", "side_Å": 12.98, "film's_density_g/cm³": 5.81}, "site": "cell 2, site 93 (InGa2), an O that was chosen at random, apart from its cell's others", "charges": [{"charge": "+1", "start": {"vacant_O_site_in_the_perfect_film": {"its_metals_(and_how_many_O_each_has)": "Ga at 1.85 Å (5 O), Ga at 2.02 Å (5 O), In at 2.09 Å (6 O)", "Bader_charge_e": -1.29, "electron's_potential_energy_over_the_mean_at_O_eV": 0.72}, "hydrogen_is": "H on metal", "hydrogen": [{"nearest_O_Å": 2.549, "its_metals": "Ga at 1.69 Å (4 O), In at 1.94 Å (5 O)", "Bader_charge_e": -0.46}]}, "search": "36 relaxations at neighbouring places, 31 NEBs and 42 saddles", "hops": [{"hop": "from H on metal to a hydroxyl", "saddles_on_the_way": 1, "H_moves_Å": [3.28], "film's_change": {"furthest_move": "Zn by 0.99 Å", "move_over_0.5_Å": "1 Zn and 1 In", "bonds_broken": "3 In–O and 1 Zn–O", "bonds_made": "1 In–O and 1 Zn–O"}, "saddle": {"its_unstable_mode_moves_most": "H", "hydrogen": [{"nearest_O_Å": 1.397, "next_O_Å": 2.44, "between_those_O_Å": 3.34, "nearest_O's_metals": "Ga at 1.88 Å (4 O), Ga at 1.90 Å (4 O)", "its_metals": "Ga at 1.91 Å (4 O), In at 2.20 Å (4 O)", "Bader_charge_e": 0.04}], "atoms_within_3.5_Å_of_the_moving_H_xyz": "H 0.00 0.00 0.00; O -0.93 -0.33 -0.99; Ga 1.06 0.25 1.57; In 0.58 2.08 -0.38; Ga 0.47 -0.58 -2.22; O -0.58 1.73 1.61; O 1.31 1.04 -2.06; Zn -0.15 -2.69 -0.14; Ga -2.25 1.01 -1.27; O 1.09 -2.15 -1.52; O -1.24 2.54 -1.27; O 0.20 -0.46 3.07; O 2.50 -1.03 1.59; O -2.23 -1.38 1.75; In -1.69 0.56 2.98", "imaginary_wavenumber_cm⁻¹": 1321}, "end": {"hydrogen_is": "a hydroxyl", "hydrogen": [{"nearest_O_Å": 0.973, "next_O_Å": 2.31, "between_those_O_Å": 3.22, "nearest_O's_metals": "Ga at 1.93 Å (4 O), Ga at 1.94 Å (4 O)", "Bader_charge_e": 0.61}], "trapped_electrons": {"of_the_highest_filled_level": "In with 4 O has 21% (and gains 0.62 e), Ga with 4 O has 14% (and gains 0.44 e)", "closest_of_those_metals": "In–Ga at 2.63 Å, against 3.36 in the perfect film"}}, "end_over_the_start_eV": {"r²SCAN": 0.24, "HSE06": 0.19, "DD-PBE0": 0.23, "HISS": 0.35, "HSE06, relaxed": 0.18}, "barrier_eV": {"r²SCAN": 1.28, "HSE06": 1.31, "DD-PBE0": 1.35, "HISS": 1.5, "HSE06, relaxed": 1.31}, "barrier's_range_across_methods": {"eV": 0.21, "percent_of_their_mean": 16}, "zero-point_change_eV": -0.07, "rates": {"100 °C": {"prefactor_THz": 1000.0, "log10_of_the_rate_per_second": {"r²SCAN": -2.3, "HSE06": -2.7, "DD-PBE0": -3.2, "HISS": -5.2, "HSE06, relaxed": -2.6}, "range_in_decades": 2.9, "H's_rate_over_D's": 4.4}, "250 °C": {"prefactor_THz": 310.0, "log10_of_the_rate_per_second": {"r²SCAN": 2.1, "HSE06": 1.9, "DD-PBE0": 1.5, "HISS": 0.1, "HSE06, relaxed": 1.9}, "range_in_decades": 2.1, "H's_rate_over_D's": 2.3}, "400 °C": {"prefactor_THz": 210.0, "log10_of_the_rate_per_second": {"r²SCAN": 4.7, "HSE06": 4.5, "DD-PBE0": 4.2, "HISS": 3.1, "HSE06, relaxed": 4.5}, "range_in_decades": 1.6, "H's_rate_over_D's": 1.9}}}, {"hop": "from H on metal to a hydroxyl", "saddles_on_the_way": 1, "H_moves_Å": [2.03], "film's_change": {"furthest_move": "In by 0.74 Å", "move_over_0.5_Å": "1 In", "bonds_broken": "2 In–O"}, "saddle": {"its_unstable_mode_moves_most": "H", "hydrogen": [{"nearest_O_Å": 1.44, "next_O_Å": 2.54, "between_those_O_Å": 2.8, "nearest_O's_metals": "Zn at 1.88 Å (4 O), Ga at 1.93 Å (5 O), Ga at 2.06 Å (5 O)", "its_metals": "In at 2.06 Å (4 O)", "Bader_charge_e": 0.06}], "atoms_within_3.5_Å_of_the_moving_H_xyz": "H 0.00 0.00 0.00; O 1.42 -0.22 0.08; In -1.71 1.04 -0.49; Ga -1.46 -0.55 1.83; Zn 1.88 1.55 -0.39; Ga 1.34 -0.76 1.93; O -0.14 -1.91 1.67; O -0.21 0.60 2.60; O -1.49 0.09 -2.43; O 0.46 2.45 -1.51; Ga 2.45 -1.35 -1.30; O 1.37 -2.77 -0.74; Zn -0.12 2.45 2.08; O 1.76 2.43 1.32; In 0.19 1.09 -3.14; O -1.51 2.88 0.74; O 1.80 -0.42 -2.84; O -3.03 0.55 1.60", "imaginary_wavenumber_cm⁻¹": 1270}, "end": {"hydrogen_is": "a hydroxyl", "hydrogen": [{"nearest_O_Å": 0.976, "next_O_Å": 2.29, "between_those_O_Å": 2.6, "nearest_O's_metals": "Zn at 1.91 Å (4 O), Ga at 2.13 Å (5 O), Ga at 2.14 Å (5 O)", "Bader_charge_e": 0.59}], "trapped_electrons": {"of_the_highest_filled_level": "In with 4 O has 20% (and gains 0.64 e), Ga with 4 O has 15% (and gains 0.47 e)", "closest_of_those_metals": "In–Ga at 2.62 Å, against 3.36 in the perfect film"}}, "end_over_the_start_eV": {"r²SCAN": 0.32, "HSE06": 0.25, "DD-PBE0": 0.29, "HISS": 0.44, "HSE06, relaxed": 0.24}, "barrier_eV": {"r²SCAN": 1.31, "HSE06": 1.37, "DD-PBE0": 1.43, "HISS": 1.67, "HSE06, relaxed": 1.37}, "barrier's_range_across_methods": {"eV": 0.36, "percent_of_their_mean": 25}, "zero-point_change_eV": -0.1, "rates": {"100 °C": {"prefactor_THz": 1000.0, "log10_of_the_rate_per_second": {"r²SCAN": -2.7, "HSE06": -3.5, "DD-PBE0": -4.3, "HISS": -7.6, "HSE06, relaxed": -3.5}, "range_in_decades": 4.9, "H's_rate_over_D's": 4.2}, "250 °C": {"prefactor_THz": 280.0, "log10_of_the_rate_per_second": {"r²SCAN": 1.8, "HSE06": 1.2, "DD-PBE0": 0.6, "HISS": -1.7, "HSE06, relaxed": 1.2}, "range_in_decades": 3.5, "H's_rate_over_D's": 2.3}, "400 °C": {"prefactor_THz": 170.0, "log10_of_the_rate_per_second": {"r²SCAN": 4.4, "HSE06": 4.0, "DD-PBE0": 3.5, "HISS": 1.7, "HSE06, relaxed": 4.0}, "range_in_decades": 2.7, "H's_rate_over_D's": 1.9}}}, {"hop": "H moves among the metals", "saddles_on_the_way": 1, "H_moves_Å": [3.57], "film's_change": {"furthest_move": "O by 0.94 Å", "move_over_0.5_Å": "1 O", "bonds_broken": "1 In–O", "bonds_made": "1 In–O"}, "saddle": {"its_unstable_mode_moves_most": "H", "hydrogen": [{"nearest_O_Å": 2.256, "its_metals": "In at 1.71 Å (4 O)", "Bader_charge_e": -0.34}], "atoms_within_3.5_Å_of_the_moving_H_xyz": "H 0.00 0.00 0.00; In 0.19 1.24 1.16; O 1.60 -1.58 -0.16; Ga -0.01 -2.32 0.16; In 2.29 0.23 -0.86; O 0.72 1.49 -2.00; O -1.92 1.09 1.61; O -1.36 -1.98 1.38; Ga -2.60 -0.63 1.28; O 2.43 1.64 0.78; O -0.74 -2.48 -1.58; In -0.23 -0.85 -2.97; O -0.38 3.18 0.33; O 1.84 -0.76 -2.85", "imaginary_wavenumber_cm⁻¹": 81}, "end": {"hydrogen_is": "H on metal", "hydrogen": [{"nearest_O_Å": 2.529, "its_metals": "In at 1.87 Å (5 O)", "Bader_charge_e": -0.45}]}, "end_over_the_start_eV": {"r²SCAN": 1.26, "HSE06": 1.29, "DD-PBE0": 1.31, "HISS": 1.45, "HSE06, relaxed": 1.28}, "barrier_eV": {"r²SCAN": 2.1, "HSE06": 2.14, "DD-PBE0": 2.16, "HISS": 2.26, "HSE06, relaxed": 2.12}, "barrier's_range_across_methods": {"eV": 0.16, "percent_of_their_mean": 7}, "zero-point_change_eV": -0.03, "rates": {"100 °C": {"prefactor_THz": 27.0, "log10_of_the_rate_per_second": {"r²SCAN": -15.0, "HSE06": -15.4, "DD-PBE0": -15.7, "HISS": -17.1, "HSE06, relaxed": -15.2}, "range_in_decades": 2.2, "H's_rate_over_D's": 1.1}, "250 °C": {"prefactor_THz": 25.0, "log10_of_the_rate_per_second": {"r²SCAN": -6.8, "HSE06": -7.2, "DD-PBE0": -7.4, "HISS": -8.4, "HSE06, relaxed": -7.0}, "range_in_decades": 1.5, "H's_rate_over_D's": 1.0}, "400 °C": {"prefactor_THz": 25.0, "log10_of_the_rate_per_second": {"r²SCAN": -2.3, "HSE06": -2.6, "DD-PBE0": -2.8, "HISS": -3.5, "HSE06, relaxed": -2.5}, "range_in_decades": 1.2, "H's_rate_over_D's": 1.0}}}]}], "note_on_the_runs": "A run of rough relaxations has up to four, with the time of all and the steps of the longest.", "run_times": ["rough r²SCAN relaxations of a search, in our DFT code, 9 runs (174 atoms): 568 to 1,655 s each on 4 vCPUs (AMD EPYC, Intel Xeon).", "rough r²SCAN bands, with their saddles and descents, in our DFT code, 21 runs (174 atoms): 153 to 3,045 s each on 8 vCPUs (AMD EPYC, Intel Xeon).", "rough r²SCAN bands, with their saddles and descents, in our DFT code, 10 runs (174 atoms): 303 to 6,835 s each on 4 vCPUs (AMD EPYC, Intel Xeon).", "r²SCAN saddle search and single point, in our DFT code, 3 runs (174 atoms): 693 to 898 s each on 8 vCPUs (Intel Xeon).", "single points in HSE06, DD-PBE0, HISS, with the search for lower states, in our DFT code, 6 runs (174 atoms): 711 to 1,807 s each on 16 vCPUs (AMD EPYC, Intel Xeon).", "HSE06 saddle search and single point, in our DFT code, 3 runs (174 atoms): 808 to 1,213 s each on 16 vCPUs (AMD EPYC, Intel Xeon).", "r²SCAN relaxation and single point, in our DFT code, 3 runs (174 atoms): 552 to 862 s each on 8 vCPUs (Intel Xeon).", "HSE06 relaxation and single point, in our DFT code, 3 runs (174 atoms): 752 to 1,503 s each on 16 vCPUs (Intel Xeon).", "the whole cell's rough r²SCAN force constants, by finite differences, in our DFT code, 4 runs (174 atoms): 13,603 to 20,005 s each on 4 vCPUs (AMD EPYC, Intel Xeon)."]}